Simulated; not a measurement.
{"series": "Ordered monolayers: R = undecyl; bare rutile TiO₂(110); 2.61 molecules per nm²", "what_changes": "the head", "about": "These values are gathered from the members' own records, and the series may have further members that aren't given here. A pair of members is compared in the methods that have both. The methods disagree on it if two put it in opposite orders, each by more than any stated margin, and it's otherwise too close to tell if one is within that margin. Signs are counted likewise. A percentage is null where the mean size is within the margin. Agreement between methods doesn't show that they're right.", "quantities": [{"quantity": "the energy of the equation, per molecule, in eV", "methods_and_checks": ["Plane-wave PAW DFT in VASP 6.6.1, at 0 K with no vibrations. rev-vdW-DF2 relaxed the structures, and r²SCAN+rVV10, optB88-vdW and BEEF-vdW are single points on those. These calculations missed our marks against measured monolayers, as their changes of work function are off by 69 to 87%, mostly too negative, and their energies are unchecked. A second, harder search of 55 random layers found a packing over 0.1 eV lower for 3 of them, by up to 0.3 eV (16%). It moved their changes of work function, which depend strongly on the packing, by about 0.14 eV (12%) on average, and by up to 1.6 eV."], "members": [{"member": "R–COOH → RCOO* + H*", "rev-vdW-DF2": -2.49, "r²SCAN+rVV10": -2.74, "optB88-vdW": -2.96, "BEEF-vdW": -1.92}, {"member": "R–PO(OH)₂ → RPO₃H* + H*", "rev-vdW-DF2": -3.38, "r²SCAN+rVV10": -3.68, "optB88-vdW": -3.89, "BEEF-vdW": -2.6}, {"member": "R–SH → RS* + H*", "rev-vdW-DF2": -1.69, "r²SCAN+rVV10": -1.82, "optB88-vdW": -2.11, "BEEF-vdW": -1.09}], "agreement": {"margin": 0.1, "all methods": {"on_each_member's_sign": {"agree": 3, "disagree": 0}, "on_each_pair's_order": {"agree": 3, "disagree": 0}}, "r²SCAN+rVV10 against rev-vdW-DF2": {"on_each_member's_sign": {"agree": 3, "disagree": 0}, "on_each_pair's_order": {"agree": 3, "disagree": 0}, "mean_difference": -0.227, "mean_absolute_difference_as_percent_of_the_mean_size": 9.0, "mean_absolute_difference_in_changes_between_members_as_percent_of_their_mean_size": 10.1}, "optB88-vdW against rev-vdW-DF2": {"on_each_member's_sign": {"agree": 3, "disagree": 0}, "on_each_pair's_order": {"agree": 3, "disagree": 0}, "mean_difference": -0.467, "mean_absolute_difference_as_percent_of_the_mean_size": 18.5, "mean_absolute_difference_in_changes_between_members_as_percent_of_their_mean_size": 5.3}, "BEEF-vdW against rev-vdW-DF2": {"on_each_member's_sign": {"agree": 3, "disagree": 0}, "on_each_pair's_order": {"agree": 3, "disagree": 0}, "mean_difference": 0.65, "mean_absolute_difference_as_percent_of_the_mean_size": 25.8, "mean_absolute_difference_in_changes_between_members_as_percent_of_their_mean_size": 12.4}}}, {"quantity": "the change of work function, in eV", "methods_and_checks": ["Plane-wave PAW DFT in VASP 6.6.1, at 0 K with no vibrations. rev-vdW-DF2 relaxed the structures, and r²SCAN+rVV10, optB88-vdW and BEEF-vdW are single points on those. These calculations missed our marks against measured monolayers, as their changes of work function are off by 69 to 87%, mostly too negative, and their energies are unchecked. A second, harder search of 55 random layers found a packing over 0.1 eV lower for 3 of them, by up to 0.3 eV (16%). It moved their changes of work function, which depend strongly on the packing, by about 0.14 eV (12%) on average, and by up to 1.6 eV."], "members": [{"member": "R–COOH → RCOO* + H*", "rev-vdW-DF2": -1.47, "r²SCAN+rVV10": -1.5, "optB88-vdW": -1.46, "BEEF-vdW": -1.38}, {"member": "R–PO(OH)₂ → RPO₃H* + H*", "rev-vdW-DF2": -1.11, "r²SCAN+rVV10": -1.12, "optB88-vdW": -1.11, "BEEF-vdW": -1.04}, {"member": "R–SH → RS* + H*", "rev-vdW-DF2": -0.68, "r²SCAN+rVV10": -0.63, "optB88-vdW": -0.68, "BEEF-vdW": -0.61}], "agreement": {"margin": 0.3, "all methods": {"on_each_member's_sign": {"agree": 3, "disagree": 0}, "on_each_pair's_order": {"agree": 3, "disagree": 0}}, "r²SCAN+rVV10 against rev-vdW-DF2": {"on_each_member's_sign": {"agree": 3, "disagree": 0}, "on_each_pair's_order": {"agree": 3, "disagree": 0}, "mean_difference": 0.00333, "mean_absolute_difference_as_percent_of_the_mean_size": 2.8, "mean_absolute_difference_in_changes_between_members_as_percent_of_their_mean_size": 10.1}, "optB88-vdW against rev-vdW-DF2": {"on_each_member's_sign": {"agree": 3, "disagree": 0}, "on_each_pair's_order": {"agree": 3, "disagree": 0}, "mean_difference": 0.00333, "mean_absolute_difference_as_percent_of_the_mean_size": 0.3, "mean_absolute_difference_in_changes_between_members_as_percent_of_their_mean_size": 1.3}, "BEEF-vdW against rev-vdW-DF2": {"on_each_member's_sign": {"agree": 3, "disagree": 0}, "on_each_pair's_order": {"agree": 3, "disagree": 0}, "mean_difference": 0.0767, "mean_absolute_difference_as_percent_of_the_mean_size": 7.1, "mean_absolute_difference_in_changes_between_members_as_percent_of_their_mean_size": 2.5}}}]}